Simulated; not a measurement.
{"material": "P-1 In₄Sn₃O₁₂(001) on Cc Cu₂SiS₃(010)", "family": "junctions of semiconductors and insulators", "design": {"substrate": "Cu2SiS3", "film": "In4Sn3O12", "fit": 1}, "method": "One abrupt interface between two stoichiometric slabs in vacuum, at 0 K, with the film strained to the substrate. Indices are on the axes of each space group's standard setting. Each crystal was relaxed beforehand in r²SCAN+rVV10 in VASP. The learned potential PET-MAD ranked its faces and endings, and with D3 chose the arrangement, and but for magnetic metals and some other magnets set the film's thinning and inner displacements and each slab's far face, which DFT holds as they are. r²SCAN+rVV10 in our DFT code (PAW, 480 eV, dipole correction) relaxed up to 6 Å on each side of the interface, and the same atoms of each slab alone, for up to three pairs of endings. The values are those of the pair with the highest work of separation less the cost of its two cuts, which is the potential's less what the bare slabs gain in DFT. Band edges are those of the unstrained bulk crystals in HSE06, plus any spin–orbit shift from r²SCAN in VASP, lined up by the atoms' potentials in each slab's middle, and followed to the interface along any field there.", "check_against_measurements": {"summary": "The valence offsets were compared with published measurements on 103 pairs, whatever face was measured, and the conduction offsets on 40, many of them derived from measured gaps. They were 0.91 and 0.93 eV off (root mean square). Half of the valence offsets were within 0.38 eV, but 19 missed by over 1 eV, and the worst by 3.9 eV. Sorted afterwards, those with a face that is said to be made neutral by a partly filled plane, or with a warning of a field, did no better than predicting no change, and those with a gap of over 6 eV were about 1.2 eV off. The work and the dipole are unchecked. About a fifth of the library was added after this comparison: most of its magnets, ordered alloys and semimetals, every crystal of over 24 atoms, and those with Pr, Nd or a noble gas.", "properties": {"valence offset": {"bar": "missed, with a mean error in a change of 0.92 eV, against a bar of 0.35 and 1.76 for predicting no change", "least_change_taken_as_resolved": "0.95 eV"}, "conduction offset": {"bar": "missed, with a mean error in a change of 0.70 eV, against a bar of 0.35 and 1.42 for predicting no change", "least_change_taken_as_resolved": "0.95 eV"}}}, "known_limit": "Our DFT code often warns that a k-mesh, which is shifted off Γ, lacks the crystal's symmetry. For 107 bulk crystals with that warning, the HSE06 gaps were within 0.1 eV of VASP's. Its effect on the slabs is untested.", "warnings": ["Only those faces of In₄Sn₃O₁₂ that have small cells were tried, so it may have one of lower energy.", "In₄Sn₃O₁₂ is an ordered cell, which stands for a crystal whose mixed atoms are usually disordered.", "Nothing tests how far the two crystals would react in time, or whether this interface could be grown. Other faces, endings or oxygen contents can give very different values."], "caution": "Some of these results are doubtful; see the notes after them.", "substrate": {"formula": "Cu2SiS3", "space_group": "Cc", "lattice_lengths_A": [6.284, 11.067, 6.266], "face": "(010)", "cells_in_the_ending": 1, "outer_planes_before_relaxing": "CuSiS₂, Cu₂S₂ at 1.9 Å", "on_the_relaxed_bare_face": "each element's outermost atom lies at a depth of 0.0 Å for S, 0.9 Å for Cu and 0.9 Å for Si", "hse06_gap_eV": 2.51, "r2scan_rvv10_gap_without_spin_orbit_coupling_eV": 1.66, "spin_orbit_coupling_included": true, "bare_ionisation_energy_eV": 6.07, "bare_electron_affinity_eV": 3.56}, "film": {"formula": "In4Sn3O12", "space_group": "P-1", "lattice_lengths_A": [6.178, 6.266, 12.492], "face": "(001)", "cells_in_the_ending": 1, "outer_planes_before_relaxing": "SnO₂, InO at 0.6 Å, O at 1.4 Å, InO at 1.9 Å", "on_the_relaxed_bare_face": "each element's outermost atom lies at a depth of 0.0 Å for O, 0.5 Å for Sn and 1.0 Å for In", "note": "The lattice lengths are the unstrained crystal's, and the bare levels the strained film's.", "hse06_gap_eV": 2.78, "r2scan_rvv10_gap_without_spin_orbit_coupling_eV": 1.78, "spin_orbit_coupling_included": true, "bare_ionisation_energy_eV": 8.13, "bare_electron_affinity_eV": 5.35}, "fit": "2 cells of In₄Sn₃O₁₂(001) on 2 of Cu₂SiS₃(010), with [010] along [001], in 74.8 Å² and 248 atoms; the film is strained by +0.6% and −2.8% in the plane and +1.1% along its normal", "values": {"valence_offset_eV": -2.42, "conduction_offset_eV": -2.14, "work_of_separation_J_per_m2": 1.26, "shortest_distance_across_A": 1.65, "interface_dipole_eV": -0.35, "alignment": "staggered (type II), with the lower conduction edge in In₄Sn₃O₁₂ and the higher valence edge in Cu₂SiS₃"}, "standard_errors": {"valence_offset_eV": 0.2, "conduction_offset_eV": 0.2, "interface_dipole_eV": 0.2}, "definitions": {"valence_offset_eV": "The film's valence edge less the substrate's.", "conduction_offset_eV": "The film's conduction edge less the substrate's.", "work_of_separation_J_per_m2": "The energy to part the interface into two relaxed slabs, with the film still strained.", "shortest_distance_across_A": "The shortest distance between an atom of the substrate and one of the film.", "interface_dipole_eV": "How far joining raises the film's levels against the substrate's, from where a common vacuum level puts them.", "standard_errors": "Rough allowances for tied endings, a field in a slab, charge in r²SCAN's bands or a semimetal's gap on the k-mesh. They aren't statistical, and leave out the method's own error."}, "search": ["the learned potential PET-MAD, with D3's dispersion, relaxed 48 placings of 3 pairs of endings, and has a work of separation of 1.36 J/m² for this one", "Cu₂SiS₃ ends, before relaxing and in one cell of its face, in CuSiS₂, Cu₂S₂ at 1.9 Å", "In₄Sn₃O₁₂ ends, before relaxing and in one cell of its face, in SnO₂, InO at 0.6 Å, O at 1.4 Å, InO at 1.9 Å"], "other_endings": ["in the same DFT with In₄Sn₃O₁₂ ending in InO, O at 0.5 Å, SnO at 1.3 Å, InO₂ at 1.9 Å (the cut goes through a plane of InO₂, and leaves it partly filled, with InO), which ranks 0.42 J/m² behind: valence offset −2.51 eV, conduction offset −2.24 eV, dipole −0.21 eV and work of separation 0.96 J/m², with a bare ionisation energy of 8.38 eV for In₄Sn₃O₁₂ and O–Si nearest across (its joined cell's furthest atom, of Cu, moved 0.72 Å; less sure, for a field in a slab and charge in r²SCAN's own bands)", "in the same DFT with In₄Sn₃O₁₂ ending in InO₂, SnO at 0.7 Å, O at 1.5 Å, InO at 1.9 Å, which ranks 0.49 J/m² behind: valence offset −2.31 eV, conduction offset −2.03 eV, dipole −0.19 eV and work of separation 0.93 J/m², with a bare ionisation energy of 8.19 eV for In₄Sn₃O₁₂ and O–Si nearest across (its joined cell's furthest atom, of Cu, moved 0.61 Å; less sure, for charge in r²SCAN's own bands)"], "bonding": "shortest distance across 1.65 Å (O–Si, the film's atom first); contacts within 1.17 times their covalent radii and 0.7 Å of both atoms' shortest: O–Si 4.0 per nm² at 1.65–1.73 Å, O–Cu 1.3 per nm² at 2.05 Å, In–S 1.3 per nm² at 2.50 Å, Sn–S 2.7 per nm² at 2.55–2.58 Å, Sn–Cu 1.3 per nm² at 2.87 Å", "structure": {"cell_A": [[6.266, 0.0, 0.0], [2.315, 11.931, 0.0], [0.0, 0.0, 60.48]], "symbols": "S S Si Cu S Cu Cu S Cu Si S S S S Si Cu S Cu Cu S Cu Si S S S S Si Cu S Cu Cu S Cu Si S S S S Si Cu S Cu Cu S Cu Si S S S S Si Cu S Cu Cu S Cu Si S S S S Si Cu S Cu Cu S Cu Si S S S S Si Cu S Cu Cu S Cu Si S S S S Si Cu S Cu Cu S Cu Si S S O O Sn O In O In O O Sn O O In O O Sn In O O O O In Sn O O In O O Sn O O In O In O Sn O O O O Sn O In O In O O Sn O O In O O Sn In O O O O In Sn O O In O O Sn O O In O In O Sn O O O O Sn O In O In O O Sn O O In O O Sn In O O O O In Sn O O In O O Sn O O In O In O Sn O O O O Sn O In O In O O Sn O O In O O Sn In O O O O In Sn O O In O O Sn O O In O In O Sn O O", "substrate_atoms": 96, "positions_from_the_learned_potential_A": [[6.39, 2.33, 7.41], [2.09, 5.19, 7.54], [1.75, 3.28, 8.25], [5.87, 0.33, 8.29], [3.19, 2.32, 9.42], [5.48, 2.97, 9.39], [5.51, 11.92, 9.51], [5.29, 5.27, 9.69], [2.16, 2.99, 11.33], [0.1, 0.13, 11.38], [6.27, 2.23, 11.42], [2.29, 5.31, 11.49], [5.42, 5.3, 13.17], [3.13, 2.23, 13.27], [3.22, 0.14, 13.27], [5.28, 2.99, 13.3], [2.13, 5.27, 14.98], [6.25, 0.01, 15.05], [2.13, 3.0, 15.16], [6.25, 2.29, 15.23], [3.13, 0.01, 16.9], [5.36, 3.12, 16.93], [5.28, 5.22, 16.94], [3.28, 2.32, 17.03], [6.41, 2.32, 18.71], [2.14, 5.22, 18.8], [2.23, 3.12, 18.81], [6.27, 0.01, 18.84], [3.12, 2.29, 20.51], [5.27, 3.0, 20.58], [3.12, 0.01, 20.69], [5.26, 5.27, 20.76], [2.15, 2.99, 22.43], [0.09, 0.14, 22.47], [6.26, 2.23, 22.47], [2.29, 5.3, 22.56], [5.36, 5.31, 24.26], [3.06, 2.25, 24.36], [3.24, 0.15, 24.33], [5.22, 2.98, 24.36], [1.94, 5.34, 26.12], [0.18, 0.1, 26.23], [1.91, 3.04, 26.2], [6.02, 2.32, 26.35], [3.46, 0.35, 27.28], [4.73, 2.94, 27.94], [4.63, 5.09, 27.98], [2.81, 2.23, 28.11], [4.42, 8.29, 7.41], [6.38, 11.16, 7.54], [6.04, 9.25, 8.25], [3.9, 6.3, 8.29], [7.48, 8.29, 9.42], [3.5, 8.93, 9.39], [1.22, 5.96, 9.51], [3.32, 11.24, 9.69], [6.45, 8.96, 11.33], [4.39, 6.1, 11.38], [4.3, 8.19, 11.42], [6.58, 11.27, 11.49], [3.45, 11.27, 13.17], [7.42, 8.2, 13.27], [1.24, 6.11, 13.27], [3.3, 8.96, 13.3], [6.42, 11.24, 14.98], [4.28, 5.98, 15.05], [6.42, 8.96, 15.16], [4.28, 8.26, 15.23], [7.42, 5.97, 16.9], [3.39, 9.09, 16.93], [3.3, 11.18, 16.94], [7.57, 8.28, 17.03], [4.43, 8.28, 18.71], [6.43, 11.18, 18.8], [6.52, 9.09, 18.81], [4.29, 5.97, 18.84], [7.41, 8.26, 20.51], [3.29, 8.96, 20.58], [7.41, 5.98, 20.69], [3.29, 11.24, 20.76], [6.44, 8.96, 22.43], [4.38, 6.11, 22.47], [4.29, 8.2, 22.47], [6.58, 11.27, 22.56], [3.52, 11.23, 24.24], [7.56, 8.19, 24.24], [1.2, 6.12, 24.33], [3.51, 8.77, 24.61], [6.73, 11.09, 25.79], [4.11, 6.15, 25.99], [6.59, 8.79, 26.17], [4.48, 8.28, 26.58], [7.22, 6.7, 27.59], [3.86, 9.23, 28.62], [3.9, 11.23, 27.85], [7.96, 8.81, 27.98], [6.75, 2.51, 52.96], [3.7, 11.62, 53.07], [1.4, 4.21, 52.55], [5.64, 4.85, 52.32], [4.87, 2.9, 52.05], [2.84, 2.82, 51.72], [1.33, 1.07, 51.48], [5.48, 1.28, 50.93], [1.36, 4.8, 50.58], [6.9, 11.5, 50.37], [2.67, 0.12, 50.12], [4.96, 3.66, 49.82], [2.79, 3.71, 49.55], [1.25, 2.2, 49.33], [4.93, 0.28, 48.49], [5.68, 2.24, 48.46], [2.41, 0.78, 48.03], [3.65, 2.47, 47.82], [2.57, 4.86, 47.82], [0.54, 1.31, 46.9], [5.73, 3.7, 46.91], [6.97, 5.37, 46.73], [3.73, 3.91, 46.26], [5.51, 11.88, 46.17], [1.87, 3.9, 45.44], [6.56, 2.33, 45.09], [4.38, 2.48, 44.93], [5.57, 0.12, 44.67], [3.64, 0.67, 44.28], [1.75, 1.35, 43.82], [3.95, 4.87, 43.76], [1.82, 4.94, 43.51], [6.54, 3.37, 43.17], [4.6, 3.43, 42.38], [4.05, 1.34, 42.35], [1.35, 2.02, 41.88], [0.35, 0.17, 41.78], [2.54, 3.65, 41.74], [4.85, 4.92, 40.76], [5.88, 2.43, 40.73], [4.88, 0.58, 40.63], [2.18, 1.26, 40.16], [2.78, 5.14, 40.13], [7.11, 5.2, 39.33], [5.57, 3.62, 39.0], [3.44, 3.7, 38.76], [4.48, 1.24, 38.69], [2.6, 1.93, 38.23], [0.67, 2.48, 37.84], [1.86, 0.12, 37.58], [5.94, 0.27, 37.41], [5.53, 4.67, 37.07], [3.04, 2.66, 36.34], [3.66, 4.65, 36.25], [6.68, 3.2, 35.78], [1.66, 4.86, 35.6], [5.7, 1.29, 35.61], [4.8, 3.68, 34.68], [2.57, 0.09, 34.62], [3.8, 1.79, 34.51], [0.54, 0.34, 34.07], [1.28, 2.31, 34.0], [4.96, 0.32, 33.16], [4.6, 4.87, 33.0], [2.45, 4.9, 32.74], [3.54, 2.46, 32.34], [1.64, 3.09, 32.15], [5.99, 3.77, 31.89], [0.76, 1.4, 31.5], [4.89, 1.39, 31.19], [5.6, 11.57, 30.84], [3.61, 11.81, 30.28], [1.79, 3.93, 30.24], [6.08, 4.56, 30.01], [5.44, 2.72, 29.41], [5.52, 0.05, 29.64], [7.91, 8.47, 52.96], [2.54, 5.65, 53.07], [2.55, 10.18, 52.55], [6.79, 10.82, 52.32], [6.03, 8.87, 52.05], [4.0, 8.79, 51.72], [2.49, 7.04, 51.48], [6.64, 7.24, 50.93], [2.52, 10.76, 50.58], [5.74, 5.54, 50.37], [3.83, 6.08, 50.12], [6.11, 9.62, 49.82], [3.95, 9.68, 49.55], [2.41, 8.16, 49.33], [6.09, 6.25, 48.49], [6.83, 8.21, 48.46], [3.56, 6.74, 48.03], [4.8, 8.44, 47.82], [3.73, 10.83, 47.82], [1.69, 7.28, 46.9], [6.89, 9.66, 46.91], [8.13, 11.34, 46.73], [4.89, 9.88, 46.26], [4.35, 5.91, 46.17], [3.02, 9.87, 45.44], [7.72, 8.3, 45.09], [5.54, 8.44, 44.93], [6.73, 6.09, 44.67], [4.79, 6.64, 44.28], [2.91, 7.32, 43.82], [5.11, 10.83, 43.76], [2.98, 10.91, 43.51], [7.7, 9.33, 43.17], [5.76, 9.4, 42.38], [5.21, 7.31, 42.35], [2.51, 7.99, 41.88], [1.51, 6.14, 41.78], [3.69, 9.61, 41.74], [6.01, 10.89, 40.76], [7.04, 8.39, 40.73], [6.04, 6.54, 40.63], [3.34, 7.23, 40.16], [3.94, 11.1, 40.13], [8.27, 11.17, 39.33], [6.73, 9.59, 39.0], [4.59, 9.67, 38.76], [5.64, 7.21, 38.69], [3.76, 7.89, 38.23], [1.82, 8.44, 37.84], [3.02, 6.09, 37.58], [7.1, 6.23, 37.41], [6.69, 10.63, 37.07], [4.2, 8.62, 36.34], [4.82, 10.62, 36.25], [7.84, 9.16, 35.78], [2.82, 10.83, 35.6], [6.86, 7.25, 35.61], [6.0, 9.68, 34.66], [3.78, 6.12, 34.69], [5.01, 7.8, 34.54], [1.75, 6.33, 34.08], [2.4, 8.32, 33.98], [6.19, 6.4, 33.18], [5.68, 10.72, 32.87], [3.46, 10.9, 32.61], [4.75, 8.55, 32.46], [2.82, 9.03, 32.12], [7.12, 9.55, 31.6], [2.08, 7.26, 31.6], [6.16, 7.52, 31.26], [4.68, 5.85, 30.95], [2.72, 5.78, 30.32], [3.12, 9.65, 30.13], [6.84, 10.27, 29.7], [5.31, 8.85, 29.38], [7.01, 6.31, 29.57]], "relaxed_positions_A": [[6.39, 2.33, 7.41], [2.09, 5.19, 7.54], [1.75, 3.28, 8.25], [5.87, 0.33, 8.29], [3.19, 2.32, 9.42], [5.48, 2.97, 9.39], [5.51, 11.92, 9.51], [5.29, 5.27, 9.69], [2.16, 2.99, 11.33], [0.1, 0.13, 11.38], [6.27, 2.23, 11.42], [2.29, 5.31, 11.49], [5.42, 5.3, 13.17], [3.13, 2.23, 13.27], [3.22, 0.14, 13.27], [5.28, 2.99, 13.3], [2.13, 5.27, 14.98], [6.25, 0.01, 15.05], [2.13, 3.0, 15.16], [6.25, 2.29, 15.23], [3.13, 0.01, 16.9], [5.36, 3.12, 16.93], [5.28, 5.22, 16.94], [3.28, 2.32, 17.03], [6.41, 2.32, 18.71], [2.14, 5.22, 18.8], [2.23, 3.12, 18.81], [6.27, 0.01, 18.84], [3.12, 2.29, 20.51], [5.27, 3.0, 20.58], [3.12, 0.01, 20.69], [5.26, 5.27, 20.76], [2.15, 2.99, 22.43], [0.09, 0.14, 22.47], [6.26, 2.23, 22.47], [2.29, 5.3, 22.56], [5.38, 5.31, 24.25], [3.07, 2.26, 24.36], [3.27, 0.16, 24.33], [5.23, 2.98, 24.36], [1.98, 5.33, 26.1], [0.22, 0.14, 26.22], [1.94, 3.04, 26.19], [6.04, 2.37, 26.38], [3.61, 0.18, 27.57], [4.73, 2.93, 27.96], [4.57, 5.1, 28.01], [2.82, 2.17, 28.11], [4.42, 8.29, 7.41], [6.38, 11.16, 7.54], [6.04, 9.25, 8.25], [3.9, 6.3, 8.29], [7.48, 8.29, 9.42], [3.5, 8.93, 9.39], [1.22, 5.96, 9.51], [3.32, 11.24, 9.69], [6.45, 8.96, 11.33], [4.39, 6.1, 11.38], [4.3, 8.19, 11.42], [6.58, 11.27, 11.49], [3.45, 11.27, 13.17], [7.42, 8.2, 13.27], [1.24, 6.11, 13.27], [3.3, 8.96, 13.3], [6.42, 11.24, 14.98], [4.28, 5.98, 15.05], [6.42, 8.96, 15.16], [4.28, 8.26, 15.23], [7.42, 5.97, 16.9], [3.39, 9.09, 16.93], [3.3, 11.18, 16.94], [7.57, 8.28, 17.03], [4.43, 8.28, 18.71], [6.43, 11.18, 18.8], [6.52, 9.09, 18.81], [4.29, 5.97, 18.84], [7.41, 8.26, 20.51], [3.29, 8.96, 20.58], [7.41, 5.98, 20.69], [3.29, 11.24, 20.76], [6.44, 8.96, 22.43], [4.38, 6.11, 22.47], [4.29, 8.2, 22.47], [6.58, 11.27, 22.56], [3.53, 11.24, 24.25], [7.55, 8.2, 24.25], [1.21, 6.12, 24.31], [3.5, 8.85, 24.58], [6.75, 11.12, 25.82], [4.16, 6.16, 25.99], [6.57, 8.81, 26.17], [4.45, 8.3, 26.56], [7.27, 6.69, 27.56], [3.81, 9.2, 28.65], [3.91, 11.21, 27.86], [7.93, 8.78, 28.02], [6.73, 2.52, 52.96], [3.67, 11.64, 53.07], [1.37, 4.23, 52.54], [5.61, 4.87, 52.32], [4.85, 2.92, 52.04], [2.82, 2.84, 51.71], [1.31, 1.09, 51.48], [5.46, 1.3, 50.92], [1.34, 4.82, 50.58], [6.87, 11.52, 50.37], [2.64, 0.13, 50.12], [4.93, 3.67, 49.82], [2.77, 3.73, 49.55], [1.23, 2.21, 49.33], [4.9, 0.3, 48.48], [5.65, 2.26, 48.46], [2.38, 0.8, 48.02], [3.62, 2.49, 47.81], [2.55, 4.88, 47.82], [0.51, 1.33, 46.9], [5.71, 3.72, 46.9], [6.95, 5.39, 46.73], [3.71, 3.93, 46.25], [5.49, 11.9, 46.16], [1.84, 3.92, 45.44], [6.53, 2.35, 45.09], [4.36, 2.5, 44.93], [5.55, 0.14, 44.67], [3.61, 0.69, 44.28], [1.73, 1.37, 43.82], [3.93, 4.89, 43.75], [1.8, 4.96, 43.5], [6.52, 3.39, 43.17], [4.58, 3.45, 42.37], [4.03, 1.36, 42.35], [1.33, 2.04, 41.88], [0.33, 0.19, 41.78], [2.51, 3.66, 41.74], [4.83, 4.94, 40.76], [5.86, 2.45, 40.73], [4.86, 0.6, 40.63], [2.16, 1.28, 40.15], [2.76, 5.16, 40.13], [7.09, 5.22, 39.33], [5.55, 3.64, 39.0], [3.41, 3.72, 38.75], [4.46, 1.26, 38.68], [2.58, 1.95, 38.23], [0.64, 2.5, 37.84], [1.83, 0.14, 37.58], [5.92, 0.29, 37.41], [5.5, 4.68, 37.07], [3.01, 2.68, 36.34], [3.64, 4.67, 36.25], [6.66, 3.22, 35.78], [1.64, 4.88, 35.6], [5.67, 1.31, 35.6], [4.78, 3.71, 34.69], [2.55, 0.11, 34.65], [3.78, 1.81, 34.49], [0.53, 0.36, 34.05], [1.27, 2.32, 34.01], [4.93, 0.33, 33.18], [4.57, 4.89, 32.98], [2.43, 4.87, 32.84], [3.53, 2.48, 32.36], [1.63, 3.11, 32.15], [5.98, 3.78, 31.91], [0.75, 1.39, 31.57], [4.87, 1.41, 31.2], [5.55, 11.59, 30.89], [3.58, 11.86, 30.25], [1.78, 3.98, 30.28], [6.08, 4.57, 30.03], [5.43, 2.74, 29.45], [5.48, 0.07, 29.68], [7.88, 8.49, 52.96], [2.52, 5.67, 53.07], [2.53, 10.2, 52.54], [6.77, 10.84, 52.32], [6.0, 8.89, 52.04], [3.98, 8.8, 51.71], [2.47, 7.06, 51.48], [6.62, 7.26, 50.92], [2.5, 10.78, 50.58], [5.71, 5.56, 50.37], [3.8, 6.1, 50.12], [6.09, 9.64, 49.82], [3.93, 9.7, 49.55], [2.38, 8.18, 49.33], [6.06, 6.27, 48.48], [6.81, 8.23, 48.46], [3.54, 6.76, 48.02], [4.78, 8.46, 47.81], [3.71, 10.85, 47.82], [1.67, 7.3, 46.9], [6.86, 9.68, 46.9], [8.11, 11.35, 46.73], [4.86, 9.9, 46.25], [4.33, 5.93, 46.16], [3.0, 9.89, 45.44], [7.69, 8.32, 45.09], [5.51, 8.46, 44.93], [6.71, 6.11, 44.67], [4.77, 6.66, 44.28], [2.89, 7.34, 43.82], [5.09, 10.85, 43.75], [2.95, 10.93, 43.5], [7.67, 9.35, 43.17], [5.74, 9.42, 42.37], [5.19, 7.33, 42.35], [2.48, 8.01, 41.88], [1.49, 6.16, 41.78], [3.67, 9.63, 41.74], [5.98, 10.91, 40.76], [7.01, 8.41, 40.73], [6.02, 6.56, 40.63], [3.32, 7.25, 40.15], [3.92, 11.12, 40.13], [8.25, 11.18, 39.33], [6.7, 9.61, 39.0], [4.57, 9.69, 38.75], [5.62, 7.23, 38.68], [3.73, 7.91, 38.23], [1.8, 8.46, 37.84], [2.99, 6.11, 37.58], [7.08, 6.25, 37.41], [6.66, 10.65, 37.07], [4.17, 8.64, 36.34], [4.8, 10.64, 36.25], [7.82, 9.18, 35.78], [2.8, 10.85, 35.6], [6.83, 7.27, 35.6], [5.98, 9.7, 34.67], [3.76, 6.15, 34.72], [5.0, 7.82, 34.52], [1.73, 6.35, 34.06], [2.35, 8.33, 33.97], [6.17, 6.42, 33.18], [5.66, 10.71, 32.86], [3.43, 10.88, 32.66], [4.72, 8.56, 32.46], [2.78, 9.02, 32.08], [7.08, 9.55, 31.57], [2.09, 7.22, 31.57], [6.14, 7.53, 31.22], [4.65, 5.84, 30.98], [2.74, 5.84, 30.12], [3.11, 9.7, 30.16], [6.73, 10.31, 29.66], [5.25, 8.76, 29.41], [6.97, 6.32, 29.54]], "largest_force_eV_per_A": 0.059}, "notes_on_the_results": {"warnings": ["The slab of In₄Sn₃O₁₂ carries a field, by which its levels are put 0.13 eV lower at the interface than in its middle. The values are less sure for that.", "In r²SCAN's narrower gaps the two crystals' bands overlap, so charge that passes between them may make the offsets too small."]}, "run_times": ["structure search with the learned potential PET-MAD and D3 (248 atoms): 943 s on 16 vCPUs (Intel Xeon).", "r²SCAN+rVV10 potentials and edges of a bulk crystal in our DFT code, 2 runs (12 to 38 atoms): 11 to 14 s each on 16 vCPUs (AMD EPYC).", "HSE06 band edges of a bulk crystal in our DFT code (12 atoms): 19 s on 16 vCPUs (AMD EPYC).", "HSE06 band edges of a bulk crystal in our DFT code (38 atoms): 17 s on 60 vCPUs (AMD EPYC).", "r²SCAN+rVV10 relaxation of a slab in our DFT code, 7 runs (96 to 248 atoms): 95 to 2,114 s each on 16 vCPUs (AMD EPYC, Intel Xeon).", "r²SCAN+rVV10 single point of a slab in our DFT code, 7 runs (96 to 248 atoms): 70 to 595 s each on 16 vCPUs (AMD EPYC)."]}